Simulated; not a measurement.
{"subject": "Diffusion of C as an interstitial along the coincidence interface of tetragonal MoSi2(110) with Ti-terminated TiN(111)", "series": ["Interstitials diffusing along the coincidence interface of tetragonal MoSi2(110) with Ti-terminated TiN(111), in which the moving element changes", "Diffusion of C as an interstitial along interfaces of MoSi2 (C11b), in which the liner or cap changes"], "method": "Plane-wave PAW r²SCAN, at a cutoff of 510 eV, with no spin–orbit coupling, zero-point energy, tunnelling or entropy. The periodic cell has 135 sites and one defect, 9.0 Å from its images. Its size is fixed, as are the atoms at its second interface, 13.6 Å away through the MoSi2 and 9.6 Å on the other side. The perfect crystal's cell has 81 sites, and meshes that are about as dense. The perfect crystal's lowest form, and another that our calculation of its segregation found, were also relaxed in r²SCAN in a cell of 432 sites, where that method puts the other one lower. That changes its lowest energy by -0.12 eV in r²SCAN, -0.04 eV in PBEsol and -0.03 eV in RPBE, and the segregation energies count from there. The perfect crystal's barriers are still the smaller cell's. A learned potential proposed the defect's forms and the hops between them, some of several atoms at once, from 4.5 Å into the MoSi2, where heights are negative, to 1.0 Å beyond the interface. The guest wasn't tried on the sites of the TiN or inside that, where it may lie lower. An optimiser of ours then relaxed on r²SCAN's forces the forms that might be lowest, and the forms and saddles of the lowest routes, aiming at 0.03 eV/Å, on 6 k-points and with a Gaussian smearing of 0.25 eV. Those runs had no spin. Hops in which atoms pass from site to site in a ring round the cell, or that take an antisite about half its width from the rest of the defect, were left out. Each relaxed hop was traced from end to end, in steps that move no atom by more than about 1 Å, so a short one may have no points but its ends and its top. No frequencies were calculated. Each energy is a single point on 35 k-points, with a search for lower electronic states, extrapolated from a smearing of 0.15 eV. There the program solves a few k-points and interpolates to the rest, and the search's trials take a coarser mesh. The other methods are such single points on r²SCAN's deciding structures, on 35 k-points, scaled to their own volume of MoSi2: PBEsol (480 eV, lengths × 0.9978) and RPBE (480 eV, lengths × 1.0101). Lengths, charges and moments are r²SCAN's. A route is a chain of hops that carries C on without end, at least partly along the named direction, and its migration barrier is its highest point over that defect's lowest form. Each migration barrier counts from the lowest state in its own cell, so where the interface binds the mover it can have a higher one than the crystal and still carry more.", "known_errors": "In random cases without a gap, a second search, twice as hard and on another potential, changed the easiest direction's value by 0.03 eV on average (2% of the mean value), and by over 0.1 eV in 4 of 32, and the other direction's by 0.02 eV on average (1% of the mean value), and by over 0.1 eV in 3 of 32. In tests, mostly of metals' grain boundaries, a new search in a cell of about twice the area changed the easiest direction's value by 0.15 eV on average (8% of the mean value), and by over 0.1 eV in 7 of 12, and the other direction's by 0.13 eV on average (6% of the mean value), and by over 0.1 eV in 3 of 11. One ordered boundary or interface at 0 K isn't a real one, which is more disordered and has many routes. In MoSi2 and WSi2 a defect's energy can converge slowly with the cell's size. So a weak binding's sign may differ at a lower coverage. ", "lab_check": "This sort missed its lab check, of activation energies along wires' interfaces. Differences between liners or caps were off by 0.39 eV, or 128% of their measured size. Real liners and caps are often amorphous, and ours are crystals.", "clean_interface": {"method": "r²SCAN", "surface_cells_of_wire_and_partner": [4, 9], "angle_between_their_shortest_lattice_vectors_deg": 0.1, "wire_strain_percent": 0, "partner_principal_strains_percent": [0.9, 0.6], "wire_thickness_A": 13.6, "partner_thickness_A": 9.6, "wire_atoms_in_a_full_layer": 12, "wire_atoms_added_at_the_interface": 0, "wires_outer_layers": [{"atoms": 12, "spacing_from_the_partners_first_layer_A": 2.34}], "pairs_across_the_interface": {"Mo-N": {"shortest_A": 3.6}, "Mo-Ti": {"shortest_A": 2.52, "within_3.77_A": {"pairs_per_nm2": 24.0, "mean_A": 3.26}}, "Si-N": {"shortest_A": 3.49}, "Si-Ti": {"shortest_A": 2.47, "within_3.25_A": {"pairs_per_nm2": 19.8, "mean_A": 2.66}}}, "work_of_separation_J_m2": 4.33, "work_of_parting_one_layer_within_the_wire_J_m2": 3.93, "found_by": "learned potentials' searches over translations and the number of the wire's formula units, with the lowest forms relaxed in r²SCAN. The orientation and termination were chosen, and the interface was kept sharp."}, "in_the_perfect_crystal": [{"defect": "C as an interstitial", "searched": {"PET-MAD": {"starts": 30, "forms": 3, "paths": 85}, "r²SCAN": {"forms": 2, "paths": 3, "further_tops_looked_at": 8}}, "forms": [{"form": "A", "C": {"neighbours_A": {"Si": [1.84, 1.84, 1.95], "Mo": [2.03, 2.19]}, "next_atom_beyond_those_A": 2.4, "Voronoi_volume_A3": 8.4, "Bader_charge_e": -2.57}, "over_the_lowest_form_eV": {"r²SCAN": 0.0}}, {"form": "B", "C": {"neighbours_A": {"Si": [1.95, 1.95, 1.95, 1.96]}, "next_atom_beyond_those_A": 2.53, "Voronoi_volume_A3": 8.8, "Bader_charge_e": -2.68}, "over_the_lowest_form_eV": {"r²SCAN": 0.36}}], "main_hops": [{"hop": 1, "between_forms": ["B", "B"], "atoms_that_move_A": [["C", 3.94]], "C_at_the_top": {"neighbours_A": {"Si": [1.81, 1.91], "Mo": [2.0, 2.0]}, "next_atom_beyond_those_A": 2.49, "Voronoi_volume_A3": 8.7, "Bader_charge_e": -2.14}, "top_over_its_two_ends_eV": {"r²SCAN": [0.16, 0.16]}, "top_over_the_lowest_form_eV": {"r²SCAN": 0.52}}], "lowest_route_in_any_direction": {"hops_in_a_repeat": 2, "repeat_A": 7.82, "highest_hop": 1, "migration_barrier_eV": {"r²SCAN": 0.52, "PBEsol": 0.4, "RPBE": 0.36}}}], "at_the_interface": [{"defect": "C as an interstitial", "searched": {"PET-MAD": {"starts": 141, "forms": 33, "paths": 111}, "r²SCAN": {"forms": 7, "paths": 8}}, "forms": [{"form": "A", "C": {"height_A": -0.24, "neighbours_A": {"Si": [1.83, 1.91], "Ti": [2.1, 2.27, 2.33]}, "next_atom_beyond_those_A": 2.45, "Voronoi_volume_A3": 9.4, "Bader_charge_e": -2.49}, "over_the_lowest_form_eV": {"r²SCAN": 0.0}}, {"form": "B", "C": {"height_A": -0.28, "neighbours_A": {"Si": [1.83, 1.89], "Ti": [2.08]}, "next_atom_beyond_those_A": 2.31, "Voronoi_volume_A3": 9.3, "Bader_charge_e": -2.48}, "over_the_lowest_form_eV": {"r²SCAN": 0.21}}, {"form": "C", "C": {"height_A": 0.04, "neighbours_A": {"Ti": [1.92, 2.15, 2.16], "Si": [1.92], "Mo": [1.97]}, "next_atom_beyond_those_A": 2.61, "Voronoi_volume_A3": 9.2, "Bader_charge_e": -1.98}, "over_the_lowest_form_eV": {"r²SCAN": 0.59}}, {"form": "D", "C": {"height_A": 0.02, "neighbours_A": {"Si": [1.87, 2.12], "Ti": [2.0, 2.02, 2.37], "Mo": [2.07]}, "next_atom_beyond_those_A": 2.74, "Voronoi_volume_A3": 9.1, "Bader_charge_e": -2.25}, "over_the_lowest_form_eV": {"r²SCAN": 0.62}}, {"form": "E", "C": {"height_A": -0.16, "neighbours_A": {"Si": [1.85, 1.94], "Ti": [2.01]}, "next_atom_beyond_those_A": 2.27, "Voronoi_volume_A3": 9.2, "Bader_charge_e": -2.42}, "over_the_lowest_form_eV": {"r²SCAN": 0.7}}, {"form": "F", "C": {"height_A": -0.03, "neighbours_A": {"Si": [1.89, 2.03], "Ti": [1.99, 2.06], "Mo": [2.05]}, "next_atom_beyond_those_A": 2.48, "Voronoi_volume_A3": 9.1, "Bader_charge_e": -2.29}, "over_the_lowest_form_eV": {"r²SCAN": 0.94}}], "main_hops": [{"hop": 1, "between_forms": ["C", "E"], "atoms_that_move_A": [["C", 1.46]], "C_at_the_top": {"height_A": -0.1, "neighbours_A": {"Si": [1.89, 1.99], "Ti": [1.98, 2.06], "Mo": [2.15]}, "next_atom_beyond_those_A": 2.66, "Voronoi_volume_A3": 9.4, "Bader_charge_e": -2.29}, "top_over_its_two_ends_eV": {"r²SCAN": [0.48, 0.36]}, "top_over_the_lowest_form_eV": {"r²SCAN": 1.07}}, {"hop": 2, "between_forms": ["D", "F"], "atoms_that_move_A": [["C", 2.07]], "C_at_the_top": {"height_A": 0.06, "neighbours_A": {"Si": [1.81], "Ti": [1.97, 2.07, 2.26], "Mo": [2.11]}, "next_atom_beyond_those_A": 2.38, "Voronoi_volume_A3": 9.1, "Bader_charge_e": -2.11}, "top_over_its_two_ends_eV": {"r²SCAN": [0.47, 0.15]}, "top_over_the_lowest_form_eV": {"r²SCAN": 1.09}}, {"hop": 3, "between_forms": ["E", "F"], "atoms_that_move_A": [["C", 2.41]], "C_at_the_top": {"height_A": -0.12, "neighbours_A": {"Si": [1.78, 2.31], "Ti": [1.95, 2.18], "Mo": [2.15]}, "next_atom_beyond_those_A": 2.67, "Voronoi_volume_A3": 9.8, "Bader_charge_e": -2.02}, "top_over_its_two_ends_eV": {"r²SCAN": [1.3, 1.06]}, "top_over_the_lowest_form_eV": {"r²SCAN": 2.0}}, {"hop": 4, "between_forms": ["D", "B"], "atoms_that_move_A": [["C", 2.36]], "C_at_the_top": {"height_A": -0.08, "neighbours_A": {"Si": [1.77, 2.27], "Ti": [1.92, 2.14], "Mo": [2.23]}, "next_atom_beyond_those_A": 2.67, "Voronoi_volume_A3": 9.8, "Bader_charge_e": -2.05}, "top_over_its_two_ends_eV": {"r²SCAN": [1.6, 2.02]}, "top_over_the_lowest_form_eV": {"r²SCAN": 2.22}}], "lowest_route_along_[-111]": {"hops_in_a_repeat": 5, "repeat_A": {"[-111]": 9.04, "the normal to [-111]": 0.0}, "highest_hop": 4, "migration_barrier_eV": {"r²SCAN": 2.22, "PBEsol": 2.09, "RPBE": 1.96}}, "lowest_route_along_the_normal_to_[-111]": {"hops_in_a_repeat": 5, "repeat_A": {"[-111]": 4.5, "the normal to [-111]": 7.84}, "highest_hop": 4, "migration_barrier_eV": {"r²SCAN": 2.22, "PBEsol": 2.09, "RPBE": 1.96}}}], "result": {"in the perfect crystal": {"migration_barrier_eV": {"r²SCAN": 0.52, "PBEsol": 0.4, "RPBE": 0.36}}, "along [-111]": {"migration_barrier_eV": {"r²SCAN": 2.22, "PBEsol": 2.09, "RPBE": 1.96}}, "along the normal to [-111]": {"migration_barrier_eV": {"r²SCAN": 2.22, "PBEsol": 2.09, "RPBE": 1.96}}, "segregation_energy_eV_negative_if_bound": {"r²SCAN": -3.68, "PBEsol": -3.47, "RPBE": -3.31}, "easiest_top_over_the_lowest_state_in_the_perfect_crystal_eV": {"r²SCAN": -1.46, "PBEsol": -1.37, "RPBE": -1.35}, "easiest_direction_less_the_perfect_crystal_eV": {"r²SCAN": 1.7, "PBEsol": 1.69, "RPBE": 1.6}, "agreement": "The methods agree on the sign. In r²SCAN, PBEsol and RPBE the migration barrier is higher along the interface. They span 0.10 eV, or 6% of the largest.", "with_the_segregation_energy_counted": {"about": "That difference plus the segregation energy is the change in the activation energy of the flux that this defect carries, while it's dilute and in equilibrium with the perfect crystal. A strongly bound one soon fills its sites, and then gains less. Another defect may carry more.", "easiest_direction_less_the_perfect_crystal_eV": {"r²SCAN": -1.98, "PBEsol": -1.77, "RPBE": -1.71}, "agreement": "The methods agree on the sign. In r²SCAN, PBEsol and RPBE that flux has a lower activation energy along the interface. They span 0.27 eV, or 14% of the largest."}, "log10_rates": {"about": "The common logarithm of (kT/h) exp(−E/kT), per second, with that migration barrier as E. The prefactor is assumed, and entropies and correlation are left out, so it may be off by a few powers of ten. It's for a defect that is already there.", "at_100_C": {"easiest direction": {"r²SCAN": -17.1, "PBEsol": -15.3, "RPBE": -13.6, "spread": 3.5}, "perfect crystal": {"r²SCAN": 5.9, "PBEsol": 7.5, "RPBE": 8.0, "spread": 2.1}}, "at_400_C": {"easiest direction": {"r²SCAN": -3.5, "PBEsol": -2.5, "RPBE": -1.5, "spread": 2.0}, "perfect crystal": {"r²SCAN": 9.3, "PBEsol": 10.2, "RPBE": 10.5, "spread": 1.2}}}}, "structures": {"of": "C as an interstitial, at the interface, relaxed in r²SCAN", "cell_A": [[9.0347, 0.0, 0.0], [4.4959, 7.8367, 0.0], [1.122, 0.6498, 23.1592]], "interface_at_z_A": 11.58, "symbols": "Mo Si Si Mo Si Si Mo Si Si Mo Si Si N N N N N N N N N Ti Ti Ti Ti Ti Ti Ti Ti Ti Mo Si Si Mo Si Si Mo Si Si Mo Si Si Mo Si Si Mo Si Si Mo Si Si Mo Si Si Mo Si Si Mo Si Si Mo Si Si Mo Si Si Mo Si Si Mo Si Si Mo Si Si Mo Si Si Mo Si Si Mo Si Si Mo Si Si Mo Si Si Ti Ti Ti Ti Ti Ti Ti Ti Ti N N N N N N N N N Ti Ti Ti Ti Ti Ti Ti Ti Ti N N N N N N N N N Ti Ti Ti Ti Ti Ti Ti Ti Ti C", "lowest_form_A": [[6.08, 7.78, 22.3], [3.79, 1.31, 22.15], [10.63, 2.57, 22.5], [10.6, 7.78, 22.23], [8.43, 1.29, 22.16], [6.06, 2.59, 22.18], [3.84, 3.87, 22.32], [6.07, 5.16, 22.48], [12.87, 6.44, 22.18], [8.34, 3.87, 22.3], [10.64, 5.1, 22.15], [8.3, 6.46, 22.19], [10.6, 6.02, 18.74], [7.62, 0.83, 18.73], [9.1, 3.43, 18.81], [4.58, 6.04, 18.8], [1.58, 0.82, 18.81], [3.08, 3.43, 18.8], [7.6, 6.05, 18.8], [4.58, 0.82, 18.74], [6.09, 3.43, 18.8], [9.11, 5.2, 19.95], [10.59, 7.78, 19.71], [7.58, 2.53, 19.94], [12.1, 5.19, 19.9], [13.57, 7.78, 19.94], [10.6, 2.55, 20.03], [6.1, 5.18, 20.01], [7.62, 7.78, 19.95], [4.6, 2.54, 19.9], [6.1, 5.15, 1.38], [8.36, 6.46, 1.29], [6.08, 7.75, 1.34], [10.6, 5.15, 1.34], [3.83, 6.45, 1.34], [10.59, 7.75, 1.29], [3.84, 1.22, 1.34], [6.1, 2.53, 1.34], [3.81, 3.82, 1.4], [8.34, 1.22, 1.38], [1.6, 2.55, 1.41], [8.35, 3.84, 1.34], [7.22, 3.15, 3.62], [9.48, 4.47, 3.6], [7.21, 5.76, 3.62], [2.7, 3.16, 3.62], [4.98, 4.47, 3.62], [11.71, 5.76, 3.6], [9.47, 7.07, 3.61], [7.23, 0.54, 3.61], [4.96, 1.84, 3.6], [4.95, 7.07, 3.62], [2.73, 0.55, 3.6], [9.46, 1.84, 3.62], [8.35, 1.16, 5.87], [10.62, 2.48, 5.87], [8.33, 3.78, 5.88], [3.84, 1.17, 5.87], [6.1, 2.49, 5.88], [3.82, 3.78, 5.87], [10.6, 5.08, 5.88], [12.87, 6.39, 5.86], [10.57, 7.69, 5.86], [6.08, 5.09, 5.88], [8.35, 6.4, 5.85], [6.06, 7.68, 5.87], [4.95, 7.0, 8.14], [2.73, 0.49, 8.1], [9.45, 1.78, 8.08], [9.46, 7.02, 8.12], [7.24, 0.5, 8.09], [4.96, 1.8, 8.16], [2.7, 3.1, 8.13], [4.96, 4.4, 8.18], [11.72, 5.71, 8.14], [7.21, 3.1, 8.15], [9.47, 4.42, 8.14], [7.21, 5.68, 8.17], [6.06, 4.98, 10.4], [8.39, 6.38, 10.53], [6.18, 7.43, 10.24], [10.6, 5.08, 10.36], [12.84, 6.41, 10.5], [10.61, 7.68, 10.18], [3.81, 1.11, 10.34], [6.12, 2.34, 10.51], [3.75, 3.73, 10.51], [8.36, 1.14, 10.31], [10.5, 2.56, 10.16], [8.35, 3.73, 10.52], [4.66, 2.64, 12.74], [6.11, 5.24, 12.93], [7.58, 7.85, 12.76], [7.57, 2.62, 12.78], [9.09, 5.18, 12.77], [10.59, 7.83, 12.66], [10.65, 2.63, 12.73], [12.16, 5.18, 12.76], [13.64, 7.85, 12.75], [6.1, 1.73, 13.9], [7.61, 4.34, 13.94], [9.11, 6.95, 13.89], [9.12, 1.74, 13.9], [10.62, 4.37, 13.91], [12.11, 6.95, 13.87], [3.11, 1.74, 13.9], [4.6, 4.34, 13.94], [6.09, 7.0, 13.92], [4.61, 0.85, 15.06], [6.1, 3.46, 15.13], [7.6, 6.09, 15.13], [7.6, 0.84, 15.06], [9.11, 3.47, 15.12], [10.62, 6.08, 15.05], [1.58, 0.85, 15.13], [3.09, 3.47, 15.11], [4.58, 6.09, 15.12], [10.6, 7.81, 16.3], [7.62, 2.58, 16.34], [9.11, 5.18, 16.34], [13.62, 7.82, 16.34], [10.62, 2.59, 16.35], [12.11, 5.18, 16.34], [7.58, 7.82, 16.34], [4.58, 2.58, 16.34], [6.1, 5.2, 16.38], [9.08, 6.91, 17.54], [6.1, 1.72, 17.55], [7.59, 4.31, 17.64], [12.12, 6.92, 17.54], [9.11, 1.7, 17.59], [10.61, 4.31, 17.59], [6.08, 6.92, 17.63], [3.09, 1.7, 17.59], [4.6, 4.32, 17.62], [6.05, 8.89, 11.34]], "top_of_the_easiest_route_A": [[6.08, 7.78, 22.3], [3.79, 1.31, 22.15], [10.63, 2.57, 22.5], [10.6, 7.78, 22.23], [8.43, 1.29, 22.16], [6.06, 2.59, 22.18], [3.84, 3.87, 22.32], [6.07, 5.16, 22.48], [12.87, 6.44, 22.18], [8.34, 3.87, 22.3], [10.64, 5.1, 22.15], [8.3, 6.46, 22.19], [10.6, 6.02, 18.74], [7.62, 0.83, 18.73], [9.1, 3.43, 18.81], [4.58, 6.04, 18.8], [1.58, 0.82, 18.81], [3.08, 3.43, 18.8], [7.6, 6.05, 18.8], [4.58, 0.82, 18.74], [6.09, 3.43, 18.8], [9.11, 5.2, 19.95], [10.59, 7.78, 19.71], [7.58, 2.53, 19.94], [12.1, 5.19, 19.9], [13.57, 7.78, 19.94], [10.6, 2.55, 20.03], [6.1, 5.18, 20.01], [7.62, 7.78, 19.95], [4.6, 2.54, 19.9], [6.05, 5.2, 1.38], [8.3, 6.5, 1.28], [6.02, 7.8, 1.34], [10.55, 5.19, 1.33], [3.77, 6.5, 1.33], [10.54, 7.8, 1.29], [3.79, 1.26, 1.33], [6.05, 2.58, 1.33], [3.76, 3.87, 1.4], [8.29, 1.26, 1.37], [1.55, 2.59, 1.41], [8.29, 3.88, 1.34], [7.12, 3.25, 3.6], [9.38, 4.57, 3.59], [7.1, 5.86, 3.61], [2.6, 3.25, 3.61], [4.87, 4.57, 3.62], [11.61, 5.86, 3.6], [9.36, 7.16, 3.59], [7.12, 0.63, 3.6], [4.85, 1.92, 3.59], [4.84, 7.16, 3.61], [2.62, 0.63, 3.58], [9.36, 1.93, 3.62], [8.19, 1.3, 5.85], [10.46, 2.62, 5.86], [8.18, 3.92, 5.85], [3.67, 1.3, 5.83], [5.95, 2.62, 5.84], [3.66, 3.91, 5.86], [10.45, 5.22, 5.86], [12.71, 6.54, 5.87], [10.42, 7.81, 5.85], [5.93, 5.22, 5.86], [8.19, 6.53, 5.85], [5.9, 7.82, 5.87], [4.74, 7.21, 8.14], [2.49, 0.65, 8.13], [9.25, 1.96, 8.08], [9.25, 7.18, 8.09], [7.04, 0.68, 8.11], [4.72, 1.91, 8.0], [2.5, 3.28, 8.1], [4.74, 4.62, 8.12], [11.52, 5.89, 8.16], [7.02, 3.29, 8.09], [9.28, 4.58, 8.14], [7.0, 5.89, 8.18], [5.76, 5.28, 10.35], [8.12, 6.49, 10.51], [5.85, 7.94, 10.48], [10.38, 5.24, 10.35], [12.59, 6.64, 10.49], [10.32, 7.86, 10.21], [3.61, 1.3, 10.29], [5.59, 2.76, 10.02], [3.46, 3.85, 10.54], [8.08, 1.37, 10.36], [10.31, 2.64, 10.19], [8.07, 3.95, 10.6], [4.76, 2.62, 12.68], [6.28, 5.11, 12.84], [7.63, 7.8, 12.73], [7.76, 2.56, 12.98], [9.18, 5.2, 12.8], [10.74, 7.8, 12.7], [10.74, 2.57, 12.67], [12.24, 5.19, 12.74], [13.69, 7.73, 12.77], [6.18, 1.68, 14.0], [7.72, 4.3, 14.02], [9.18, 6.94, 13.87], [9.27, 1.65, 13.94], [10.71, 4.3, 13.88], [12.2, 6.9, 13.91], [3.19, 1.69, 13.87], [4.69, 4.3, 13.9], [6.17, 6.89, 13.9], [4.66, 0.81, 15.07], [6.16, 3.42, 15.16], [7.68, 6.05, 15.14], [7.69, 0.77, 15.12], [9.21, 3.43, 15.14], [10.69, 6.05, 15.06], [1.64, 0.8, 15.11], [3.16, 3.42, 15.08], [4.65, 6.03, 15.1], [10.64, 7.78, 16.32], [7.67, 2.56, 16.37], [9.16, 5.16, 16.35], [13.68, 7.78, 16.36], [10.68, 2.55, 16.35], [12.16, 5.15, 16.34], [7.63, 7.79, 16.34], [4.62, 2.56, 16.34], [6.14, 5.17, 16.38], [9.1, 6.9, 17.55], [6.12, 1.7, 17.55], [7.61, 4.3, 17.64], [12.14, 6.9, 17.54], [9.13, 1.69, 17.61], [10.64, 4.3, 17.59], [6.1, 6.9, 17.63], [3.11, 1.69, 17.58], [4.61, 4.31, 17.62], [6.55, 2.53, 11.5]]}, "run_times": ["search for forms and paths on the learned potential PET-MAD (136 atoms): 2,034 s on 16 vCPUs (AMD EPYC).", "r²SCAN relaxations of forms, paths and saddles in the DFT code, 24 runs (82 to 136 atoms): 98 to 4,771 s each on 8 vCPUs (AMD EPYC, Intel Xeon).", "search for forms and paths on the learned potential PET-MAD, 12 runs (82 to 136 atoms): 27 to 596 s each on 8 vCPUs (AMD EPYC, Intel Xeon).", "r²SCAN single point, with a search for lower electronic states, in the DFT code, 13 runs (136 to 433 atoms): 34 to 92 s each on one H100.", "PBEsol stresses of the perfect crystal, for its lattice, in the DFT code (3 atoms): 20 s on 16 vCPUs (AMD EPYC).", "PBEsol single point, with a search for lower electronic states, in the DFT code, 5 runs (136 to 433 atoms): 21 to 34 s each on one H100.", "RPBE stresses of the perfect crystal, for its lattice, in the DFT code (3 atoms): 19 s on 16 vCPUs (AMD EPYC).", "RPBE single point, with a search for lower electronic states, in the DFT code, 5 runs (136 to 433 atoms): 22 to 35 s each on one H100.", "r²SCAN single point, with a search for lower electronic states, in the DFT code (135 atoms): 41 s on one H200.", "PBEsol single point, with a search for lower electronic states, in the DFT code (135 atoms): 19 s on one H200.", "RPBE single point, with a search for lower electronic states, in the DFT code (135 atoms): 23 s on one H200.", "r²SCAN single point, with a search for lower electronic states, in the DFT code, 6 runs (81 to 82 atoms): 231 to 675 s each on 8 vCPUs (AMD EPYC, Intel Xeon).", "PBEsol single point, with a search for lower electronic states, in the DFT code, 5 runs (81 to 82 atoms): 141 to 178 s each on 8 vCPUs (AMD EPYC, Intel Xeon).", "RPBE single point, with a search for lower electronic states, in the DFT code, 5 runs (81 to 82 atoms): 179 to 264 s each on 8 vCPUs (AMD EPYC, Intel Xeon).", "r²SCAN relaxation (82 atoms): 51 s on 8 vCPUs (AMD EPYC).", "rev-vdW-DF2 stresses of the perfect crystal, for its lattice, in the DFT code (3 atoms): 36 s on 16 vCPUs (Intel Xeon).", "rev-vdW-DF2 single point, with a search for lower electronic states, in the DFT code, 2 runs (81 to 82 atoms): 119 to 213 s each on 8 vCPUs (AMD EPYC, Intel Xeon).", "r²SCAN relaxation, 2 runs (433 atoms): 17 to 21 s each on one H100.", "rev-vdW-DF2 single point, with a search for lower electronic states, in the DFT code, 3 runs (432 to 433 atoms): 28 to 34 s each on one H100."]}